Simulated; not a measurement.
{"material": "Fm-3m YB₁₂(110) on Fm-3m GeTe(110)", "family": "metals on semiconductors and insulators", "design": {"substrate": "GeTe Fm-3m", "film": "YB12", "fit": 1}, "method": "One abrupt interface between two stoichiometric slabs in vacuum, at 0 K, with the film strained to the substrate. Indices are on the axes of each space group's standard setting. Each crystal was relaxed beforehand in r²SCAN+rVV10 in VASP. The learned potential PET-MAD ranked its faces and endings, and with D3 chose the arrangement, and but for magnetic metals and some other magnets set the film's thinning and inner displacements and each slab's far face, which DFT holds as they are. r²SCAN+rVV10 in our DFT code (PAW, 480 eV, dipole correction) relaxed up to 6 Å on each side of the interface, and the same atoms of each slab alone, for up to three pairs of endings. The values are those of the pair with the highest work of separation less the cost of its two cuts, which is the potential's less what the bare slabs gain in DFT. Band edges are those of the unstrained bulk crystals in HSE06, plus any spin–orbit shift from r²SCAN in VASP, lined up by the atoms' potentials in each slab's middle, and followed to the interface along any field there.", "check_against_measurements": {"summary": "The barriers were compared with published measurements on 249 pairs, whatever face was measured and with a pair's two barriers related by its measured gap, and were 0.45 eV off for electrons and 0.53 for holes (root mean square), with the largest misses on wide gaps. Their differences between two substrates under one metal beat predicting none, though for electrons only narrowly without the gaps of over 5 eV, but those between two metals on one substrate didn't: they were 0.44 eV off against 0.38, though 70% of those measured at 0.2 eV or more had the right sign. The works were compared with those of 62 pairs, mostly from liquid drops on ceramics or glass and then raised by 28% (the median by which the solid metals' calculated surface energies exceed their liquids' measured surface tensions), and were 0.76 J/m² too high on average, most of all on nitrides, SiC and diamond, and their differences were worse than predicting none (1.04 against 0.54 J/m²). The dipole is unchecked. Where two metals' barriers were calculated to differ by 0.65 eV or more, the measured difference was typically a third of that, so a ranking of metals is the calculation's, and may not hold in real contacts. The 25 electron barriers that were calculated at 0.6 eV or less, with 1.5 eV or more for holes, were 0.5 eV too low on average. About a fifth of the library was added after this comparison: most of its magnets, ordered alloys and semimetals, every crystal of over 24 atoms, and those with Pr, Nd or a noble gas. Eleven electron barriers with those metals, seven of them Cr's, were then 0.77 eV off, or 0.43 without Cr on BN, which was 2.2 eV too low. Three more were stopped unfinished.", "properties": {"electron barrier": {"bar": "missed, with an error in a change of substrate of 0.63 eV, against a bar of 0.40 and 1.31 for predicting no change", "least_change_taken_as_resolved": "0.65 eV"}, "hole barrier": {"bar": "missed, with an error in a change of substrate of 0.80 eV, against a bar of 0.40 and 1.71 for predicting no change", "least_change_taken_as_resolved": "0.8 eV"}}, "failed": {"a barrier's change between two metals on one substrate": "an error of 0.44 eV, against a bar of 0.40 and 0.38 for predicting no change", "work of separation": "an error in a change of 1.04 J/m², against a bar of 0.45 and 0.54 for predicting no change"}}, "known_limit": "Against measurements of liquid metals on crystals with a gap, this method's works of separation did worse than predicting no change. They are those of ideal, clean faces, and can be many times the measured ones, above all on diamond, SiC and nitrides. Our DFT code often warns that a k-mesh, which is shifted off Γ, lacks the crystal's symmetry. For 107 bulk crystals with that warning, the HSE06 gaps were within 0.1 eV of VASP's. Its effect on the slabs is untested.", "warnings": ["Spin–orbit coupling may close or invert GeTe's gap, which these edges don't allow for, so they may be out by a few tenths of an eV.", "Nothing tests how far the two crystals would react in time, or whether this interface could be grown. Other faces, endings or oxygen contents can give very different values."], "caution": "Some of these results are doubtful; see the notes after them.", "substrate": {"formula": "GeTe", "space_group": "Fm-3m", "lattice_lengths_A": [5.945, 5.945, 5.945], "face": "(110)", "cells_in_the_ending": 1, "outer_planes_before_relaxing": "GeTe, GeTe at 2.1 Å", "on_the_relaxed_bare_face": "each element's outermost atom lies at a depth of 0.0 Å for Te and 0.3 Å for Ge", "hse06_gap_eV": 0.28, "r2scan_rvv10_gap_without_spin_orbit_coupling_eV": 0.12, "spin_orbit_coupling_included": true, "bare_ionisation_energy_eV": 4.54, "bare_electron_affinity_eV": 4.26}, "film": {"formula": "YB12", "space_group": "Fm-3m", "lattice_lengths_A": [7.488, 7.488, 7.488], "face": "(110)", "cells_in_the_ending": 1, "outer_planes_before_relaxing": "YB₂, B₅ at 0.9 Å, B₅ at 1.8 Å, YB₂ at 2.6 Å", "on_the_relaxed_bare_face": "each element's outermost atom lies at a depth of 0.0 Å for B and 0.1 Å for Y", "note": "The lattice lengths are the unstrained crystal's, and the bare levels the strained film's.", "bare_work_function_eV": 3.21}, "fit": "2 cells of YB₁₂(110) on 3 of GeTe(110), with [001] along [1-1-2], in 75.0 Å² and 170 atoms; the film is strained by −2.8% and −2.8% in the plane and +0.6% along its normal", "values": {"electron_barrier_eV": 0.58, "hole_barrier_eV": -0.3, "work_of_separation_J_per_m2": 1.63, "shortest_distance_across_A": 2.13, "interface_dipole_eV": -1.63}, "standard_errors": {"electron_barrier_eV": 0.36, "hole_barrier_eV": 0.36, "interface_dipole_eV": 1.39, "shortest_distance_across_A": 0.01}, "definitions": {"electron_barrier_eV": "The substrate's conduction edge less the Fermi level.", "hole_barrier_eV": "The Fermi level less the substrate's valence edge.", "work_of_separation_J_per_m2": "The energy to part the interface into two relaxed slabs, with the film still strained.", "shortest_distance_across_A": "The shortest distance between an atom of the substrate and one of the film.", "interface_dipole_eV": "How far joining raises the film's levels against the substrate's, from where a common vacuum level puts them.", "standard_errors": "Rough allowances for tied endings, a field in a slab, charge in r²SCAN's bands or a semimetal's gap on the k-mesh. They aren't statistical, and leave out the method's own error."}, "search": ["the learned potential PET-MAD, with D3's dispersion, relaxed 30 placings of 3 pairs of endings, and has a work of separation of 1.84 J/m² for this one", "GeTe ends, before relaxing and in one cell of its face, in GeTe, GeTe at 2.1 Å", "YB₁₂ ends, before relaxing and in one cell of its face, in YB₂, B₅ at 0.9 Å, B₅ at 1.8 Å, YB₂ at 2.6 Å"], "other_endings": ["in the same DFT with YB₁₂ ending in B₅, B₅ at 0.9 Å, YB₂ at 1.8 Å, B₅ at 2.7 Å, which ranks 0.02 J/m² behind: electron barrier 0.17 eV, hole barrier 0.11 eV, dipole +1.07 eV and work of separation 1.62 J/m², with a bare work function of 5.51 eV for YB₁₂ and B–Ge nearest across (its joined cell's furthest atom, of Ge, moved 1.26 Å; less sure, for charge in r²SCAN's own bands and a rearranged joined cell)", "in the same DFT with YB₁₂ ending in B₂, B₃ at 0.9 Å, YB₂ at 1.8 Å, B₅ at 2.6 Å (the cut goes through a plane of B₅, and leaves it partly filled, with B₂), which ranks 0.67 J/m² behind: electron barrier 0.63 eV, hole barrier −0.35 eV, dipole −0.33 eV and work of separation 1.28 J/m², with a bare work function of 4.56 eV for YB₁₂ and B–Ge nearest across (its joined cell's furthest atom, of Ge, moved 2.39 Å; less sure, for charge in r²SCAN's own bands, a negative barrier, a rearranged joined cell, a rearranged bare slab and the start of a reaction or of mixing)", "another pair of endings ties with the first, in this ranking or in the potential's alone, so its values could have come first"], "bonding": "shortest distance across 2.13 Å (B–Ge, the film's atom first); contacts within 1.17 times their covalent radii and 0.7 Å of both atoms' shortest: B–Ge 9.3 per nm² at 2.13–2.35 Å, B–Te 4.0 per nm² at 2.29–2.35 Å, Y–Te 2.7 per nm² at 2.93–2.97 Å", "structure": {"cell_A": [[4.204, 5.945, 0.0], [-8.407, 5.945, 0.0], [0.0, 0.0, 46.08]], "symbols": "Ge Te Ge Te Ge Te Ge Te Ge Te Ge Te Ge Te Ge Te Ge Te Ge Te Ge Te Ge Te Ge Te Ge Te Ge Te Ge Te Ge Te Ge Te Ge Te Ge Te Ge Te Ge Te Ge Te Ge Te Ge Te Ge Te Ge Te Ge Te Ge Te Ge Te Ge Te Ge Te Ge Te B B B B B B B B B B Y B B B B B B B B B B B B Y B B B B B B B B B B B B Y B B B B B B B B B B B B Y B B B B B B B B B B B B Y B B B B B B B B B B B B Y B B B B B B B B B B B B Y B B B B B B B B B B B B Y B B", "substrate_atoms": 66, "positions_from_the_learned_potential_A": [[-4.2, 6.12, 6.82], [-4.2, 8.83, 6.52], [-2.1, 8.98, 8.41], [-2.1, 5.88, 8.65], [-4.2, 6.14, 10.94], [-4.2, 8.86, 10.85], [-2.1, 8.92, 12.89], [-2.1, 5.94, 12.89], [-4.2, 5.94, 14.99], [-4.2, 8.92, 14.99], [-2.1, 8.92, 17.09], [-2.1, 5.94, 17.09], [-4.2, 5.94, 19.2], [-4.2, 8.92, 19.2], [-2.1, 8.92, 21.3], [-2.1, 5.94, 21.3], [-4.22, 6.02, 23.61], [-4.28, 8.86, 23.46], [-2.04, 9.13, 25.55], [-2.1, 5.93, 25.48], [-4.43, 6.15, 28.52], [-4.05, 8.76, 27.69], [0.0, 0.17, 6.82], [0.0, 2.89, 6.52], [2.11, 3.04, 8.41], [-6.3, 5.88, 8.65], [0.0, 0.19, 10.94], [-0.0, 2.92, 10.85], [-6.31, 8.92, 12.89], [-6.31, 5.94, 12.89], [0.0, 0.0, 14.99], [0.0, 2.97, 14.99], [2.1, 2.97, 17.09], [-6.31, 5.94, 17.09], [0.0, 0.0, 19.2], [0.0, 2.97, 19.2], [2.1, 2.97, 21.3], [-6.31, 5.94, 21.3], [-0.02, 0.06, 23.66], [0.01, 2.92, 23.43], [2.12, 3.21, 25.44], [-6.34, 5.9, 25.53], [-8.01, 5.74, 28.66], [-0.07, 3.22, 28.39], [0.0, 6.12, 6.82], [0.0, 8.83, 6.52], [-2.1, 3.04, 8.41], [2.1, 5.88, 8.65], [0.0, 6.14, 10.94], [-0.0, 8.86, 10.85], [-2.1, 2.97, 12.89], [2.1, 5.94, 12.89], [0.0, 5.94, 14.99], [-0.0, 8.92, 14.99], [-2.1, 2.97, 17.09], [2.1, 5.94, 17.09], [0.0, 5.94, 19.2], [-0.0, 8.92, 19.2], [-2.1, 2.97, 21.3], [2.1, 5.94, 21.3], [0.05, 6.02, 23.65], [0.06, 8.86, 23.45], [-2.05, 3.19, 25.35], [2.11, 5.91, 25.6], [-0.5, 6.61, 28.66], [-4.34, 3.29, 27.69], [-0.38, 3.5, 39.39], [0.24, 6.49, 39.56], [-8.01, 6.3, 39.36], [1.22, 7.87, 39.55], [-5.56, 9.78, 39.36], [0.09, 4.94, 38.79], [0.13, 1.91, 38.91], [-1.58, 2.58, 38.78], [1.29, 3.55, 38.91], [-4.41, 10.81, 38.59], [2.07, 6.23, 37.75], [-1.36, 4.2, 38.04], [1.48, 2.19, 37.88], [-4.33, 10.76, 36.87], [0.03, 1.79, 36.95], [0.01, 4.79, 36.97], [1.38, 3.68, 36.94], [-1.46, 2.71, 36.96], [0.0, 0.36, 36.03], [-0.02, 6.22, 36.07], [2.71, 4.19, 36.03], [-2.82, 2.26, 36.07], [-0.09, 3.3, 36.06], [-6.34, 7.71, 35.17], [2.75, 5.75, 35.17], [1.39, 6.71, 35.17], [-0.07, 3.29, 34.34], [-0.07, 6.19, 34.3], [-0.02, 0.37, 34.28], [-2.81, 2.31, 34.29], [2.69, 4.22, 34.28], [-0.1, 4.76, 33.38], [-0.0, 1.81, 33.38], [-1.47, 2.82, 33.39], [1.34, 3.72, 33.39], [-4.27, 10.72, 33.47], [2.05, 6.24, 32.55], [-1.48, 4.27, 32.36], [1.38, 2.28, 32.39], [-4.26, 10.71, 31.82], [-0.08, 1.71, 31.57], [-0.01, 4.86, 31.56], [1.4, 3.86, 31.58], [-1.53, 2.68, 31.6], [-0.17, 0.18, 30.79], [0.08, 6.41, 30.8], [2.82, 4.42, 30.75], [-2.94, 2.1, 30.78], [-0.09, 3.29, 30.75], [-6.25, 7.91, 29.92], [2.68, 5.73, 29.62], [1.43, 6.75, 29.64], [-4.58, 6.48, 39.39], [-3.97, 9.46, 39.56], [-3.81, 3.32, 39.36], [-2.99, 10.84, 39.55], [-1.36, 6.81, 39.36], [-4.11, 7.91, 38.79], [-4.07, 4.88, 38.91], [-5.78, 5.55, 38.78], [-2.91, 6.53, 38.91], [-0.21, 7.84, 38.59], [-2.13, 9.2, 37.75], [-5.57, 7.17, 38.04], [-2.73, 5.16, 37.88], [-0.13, 7.79, 36.87], [-4.17, 4.76, 36.95], [-4.19, 7.76, 36.97], [-2.83, 6.66, 36.94], [-5.66, 5.68, 36.96], [-4.2, 3.34, 36.03], [-4.23, 9.19, 36.07], [-1.49, 7.16, 36.03], [-7.03, 5.23, 36.07], [-4.29, 6.27, 36.06], [-2.13, 4.74, 35.17], [-1.46, 8.72, 35.17], [-2.81, 9.68, 35.17], [-4.28, 6.26, 34.33], [-4.27, 9.17, 34.3], [-4.22, 3.35, 34.28], [-7.01, 5.28, 34.28], [-1.52, 7.18, 34.27], [-4.3, 7.73, 33.4], [-4.19, 4.79, 33.4], [-5.67, 5.77, 33.35], [-2.86, 6.69, 33.36], [-0.07, 7.74, 33.48], [-2.16, 9.22, 32.56], [-5.67, 7.24, 32.37], [-2.85, 5.25, 32.33], [-0.07, 7.74, 31.83], [-4.35, 4.68, 31.6], [-4.18, 7.82, 31.59], [-2.77, 6.81, 31.5], [-5.76, 5.69, 31.51], [-4.4, 3.13, 30.82], [-4.14, 9.35, 30.82], [-1.35, 7.42, 30.68], [-7.18, 5.08, 30.69], [-4.26, 6.24, 30.72], [-2.32, 4.55, 29.88], [-1.41, 8.87, 29.58], [-2.93, 9.58, 29.56]], "relaxed_positions_A": [[-4.2, 6.12, 6.82], [-4.2, 8.83, 6.52], [-2.1, 8.98, 8.41], [-2.1, 5.88, 8.65], [-4.2, 6.14, 10.94], [-4.2, 8.86, 10.85], [-2.1, 8.92, 12.89], [-2.1, 5.94, 12.89], [-4.2, 5.94, 14.99], [-4.2, 8.92, 14.99], [-2.1, 8.92, 17.09], [-2.1, 5.94, 17.09], [-4.2, 5.94, 19.2], [-4.2, 8.92, 19.2], [-2.1, 8.92, 21.3], [-2.1, 5.94, 21.3], [-4.24, 6.0, 23.59], [-4.28, 8.86, 23.45], [-2.08, 9.06, 25.47], [-2.1, 5.88, 25.46], [-4.42, 6.18, 28.56], [-4.05, 8.77, 27.69], [0.0, 0.17, 6.82], [0.0, 2.89, 6.52], [2.11, 3.04, 8.41], [-6.3, 5.88, 8.65], [0.0, 0.19, 10.94], [-0.0, 2.92, 10.85], [-6.31, 8.92, 12.89], [-6.31, 5.94, 12.89], [0.0, 0.0, 14.99], [0.0, 2.97, 14.99], [2.1, 2.97, 17.09], [-6.31, 5.94, 17.09], [0.0, 0.0, 19.2], [0.0, 2.97, 19.2], [2.1, 2.97, 21.3], [-6.31, 5.94, 21.3], [-0.02, 0.04, 23.65], [0.02, 2.9, 23.43], [2.12, 3.18, 25.4], [-6.31, 5.87, 25.53], [-7.98, 5.85, 28.66], [-0.07, 3.25, 28.45], [0.0, 6.12, 6.82], [0.0, 8.83, 6.52], [-2.1, 3.04, 8.41], [2.1, 5.88, 8.65], [0.0, 6.14, 10.94], [-0.0, 8.86, 10.85], [-2.1, 2.97, 12.89], [2.1, 5.94, 12.89], [0.0, 5.94, 14.99], [0.0, 8.92, 14.99], [-2.1, 2.97, 17.09], [2.1, 5.94, 17.09], [0.0, 5.94, 19.2], [0.0, 8.92, 19.2], [-2.1, 2.97, 21.3], [2.1, 5.94, 21.3], [0.04, 5.99, 23.63], [0.06, 8.85, 23.44], [-2.05, 3.16, 25.29], [2.11, 5.89, 25.59], [-0.62, 6.52, 28.71], [-4.3, 3.03, 27.64], [-0.38, 3.53, 39.44], [0.23, 6.52, 39.61], [-8.01, 6.33, 39.41], [1.21, 7.9, 39.61], [-5.56, 9.81, 39.41], [0.09, 4.97, 38.84], [0.13, 1.94, 38.97], [-1.58, 2.61, 38.83], [1.29, 3.58, 38.96], [-4.41, 10.84, 38.64], [2.07, 6.26, 37.81], [-1.37, 4.23, 38.09], [1.47, 2.22, 37.93], [-4.34, 10.79, 36.92], [0.03, 1.82, 37.0], [0.01, 4.82, 37.02], [1.37, 3.71, 37.0], [-1.46, 2.74, 37.02], [0.0, 0.39, 36.08], [-0.02, 6.25, 36.12], [2.71, 4.22, 36.08], [-2.83, 2.29, 36.12], [-0.09, 3.33, 36.11], [-6.34, 7.74, 35.23], [2.74, 5.78, 35.23], [1.39, 6.74, 35.22], [-0.08, 3.32, 34.36], [-0.07, 6.21, 34.34], [-0.01, 0.41, 34.33], [-2.81, 2.34, 34.34], [2.69, 4.24, 34.32], [-0.11, 4.79, 33.4], [0.02, 1.85, 33.42], [-1.46, 2.86, 33.42], [1.34, 3.72, 33.43], [-4.29, 10.76, 33.51], [2.06, 6.27, 32.58], [-1.47, 4.29, 32.31], [1.39, 2.3, 32.37], [-4.27, 10.75, 31.84], [-0.09, 1.74, 31.6], [0.01, 4.92, 31.58], [1.4, 3.9, 31.62], [-1.54, 2.67, 31.64], [-0.14, 0.22, 30.8], [0.1, 6.47, 30.8], [2.8, 4.49, 30.77], [-2.94, 2.08, 30.82], [-0.12, 3.35, 30.8], [-6.21, 7.99, 29.89], [2.71, 5.76, 29.58], [1.42, 6.76, 29.65], [-4.59, 6.51, 39.44], [-3.97, 9.49, 39.61], [-3.81, 3.36, 39.41], [-2.99, 10.87, 39.61], [-1.36, 6.84, 39.41], [-4.12, 7.94, 38.84], [-4.08, 4.91, 38.97], [-5.78, 5.58, 38.83], [-2.92, 6.56, 38.96], [-0.21, 7.87, 38.64], [-2.14, 9.23, 37.81], [-5.57, 7.2, 38.09], [-2.73, 5.19, 37.93], [-0.13, 7.82, 36.92], [-4.17, 4.79, 37.0], [-4.2, 7.79, 37.02], [-2.83, 6.69, 37.0], [-5.67, 5.71, 37.02], [-4.2, 3.37, 36.08], [-4.23, 9.22, 36.12], [-1.5, 7.19, 36.08], [-7.03, 5.26, 36.12], [-4.29, 6.3, 36.11], [-2.14, 4.77, 35.23], [-1.46, 8.75, 35.23], [-2.81, 9.71, 35.22], [-4.28, 6.29, 34.35], [-4.26, 9.2, 34.33], [-4.22, 3.38, 34.33], [-7.01, 5.3, 34.31], [-1.52, 7.2, 34.32], [-4.3, 7.76, 33.41], [-4.16, 4.83, 33.43], [-5.67, 5.8, 33.38], [-2.86, 6.67, 33.39], [-0.08, 7.77, 33.53], [-2.16, 9.25, 32.61], [-5.67, 7.27, 32.35], [-2.83, 5.27, 32.29], [-0.08, 7.78, 31.87], [-4.36, 4.7, 31.62], [-4.17, 7.87, 31.61], [-2.78, 6.86, 31.51], [-5.75, 5.69, 31.52], [-4.43, 3.15, 30.85], [-4.11, 9.42, 30.83], [-1.36, 7.5, 30.71], [-7.17, 5.07, 30.69], [-4.27, 6.29, 30.73], [-2.43, 4.44, 29.79], [-1.38, 8.91, 29.54], [-2.91, 9.63, 29.5]], "largest_force_eV_per_A": 0.043}, "notes_on_the_results": {"warnings": ["The Fermi level has reached r²SCAN's own valence band, whose carriers hold it back, so the barriers are less sure. The edges are read just behind the relaxed atoms.", "A negative barrier's size isn't reliable, since the edges were corrected after the charge had settled, and the k-mesh misses the band's extremum. It means that there is little or no barrier, and that the other is about the gap.", "The joined cell has rearranged, moving an atom of Ge in GeTe by 1.4 Å, and another search could end elsewhere."]}, "run_times": ["structure search with the learned potential PET-MAD and D3 (170 atoms): 452 s on 16 vCPUs (Intel Xeon).", "r²SCAN+rVV10 potentials and edges of a bulk crystal in our DFT code (2 atoms): 3 s on 16 vCPUs (AMD EPYC).", "HSE06 band edges of a bulk crystal in our DFT code (2 atoms): 5 s on 16 vCPUs (AMD EPYC).", "r²SCAN+rVV10 relaxation of a slab in our DFT code, 7 runs (66 to 170 atoms): 65 to 903 s each on 16 vCPUs (AMD EPYC).", "r²SCAN+rVV10 single point of a slab in our DFT code, 6 runs (66 to 170 atoms): 54 to 617 s each on 16 vCPUs (AMD EPYC, Intel Xeon).", "r²SCAN+rVV10 single point of a slab in our DFT code (170 atoms): 353 s on 60 vCPUs (Intel Xeon)."]}